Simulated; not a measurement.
{"material": "R-3c Fe₂O₃(01-12) on P6₃/mmc MoS₂(0001)", "family": "junctions of semiconductors and insulators", "design": {"substrate": "MoS2", "film": "Fe2O3", "fit": 1}, "method": "One abrupt interface between two stoichiometric slabs in vacuum, at 0 K, with the film strained to the substrate. Indices are on the axes of each space group's standard setting. Each crystal was relaxed beforehand in r²SCAN+rVV10 in VASP. The learned potential PET-MAD ranked its faces and endings, and with D3 chose the arrangement, and but for magnetic metals and some other magnets set the film's thinning and inner displacements and each slab's far face, which DFT holds as they are. r²SCAN+rVV10 in our DFT code (PAW, 480 eV, dipole correction) relaxed up to 6 Å on each side of the interface, and the same atoms of each slab alone, for up to three pairs of endings. The values are those of the pair with the highest work of separation less the cost of its two cuts, which is the potential's less what the bare slabs gain in DFT. Band edges are those of the unstrained bulk crystals in HSE06, plus any spin–orbit shift from r²SCAN in VASP, lined up by the atoms' potentials in each slab's middle, and followed to the interface along any field there.", "check_against_measurements": {"summary": "The valence offsets were compared with published measurements on 103 pairs, whatever face was measured, and the conduction offsets on 40, many of them derived from measured gaps. They were 0.91 and 0.93 eV off (root mean square). Half of the valence offsets were within 0.38 eV, but 19 missed by over 1 eV, and the worst by 3.9 eV. Sorted afterwards, those with a face that is said to be made neutral by a partly filled plane, or with a warning of a field, did no better than predicting no change, and those with a gap of over 6 eV were about 1.2 eV off. The work and the dipole are unchecked. About a fifth of the library was added after this comparison: most of its magnets, ordered alloys and semimetals, every crystal of over 24 atoms, and those with Pr, Nd or a noble gas.", "properties": {"valence offset": {"bar": "missed, with a mean error in a change of 0.92 eV, against a bar of 0.35 and 1.76 for predicting no change", "least_change_taken_as_resolved": "0.95 eV"}, "conduction offset": {"bar": "missed, with a mean error in a change of 0.70 eV, against a bar of 0.35 and 1.42 for predicting no change", "least_change_taken_as_resolved": "0.95 eV"}}}, "known_limit": "Our DFT code often warns that a k-mesh, which is shifted off Γ, lacks the crystal's symmetry. For 107 bulk crystals with that warning, the HSE06 gaps were within 0.1 eV of VASP's. Its effect on the slabs is untested.", "warnings": ["HSE06 can miss a magnet's gap by over 1 eV. It makes those of iron(III)'s and chromium(III)'s oxides too wide, and those of manganese(II)'s compounds too narrow.", "Nothing tests how far the two crystals would react in time, or whether this interface could be grown. Other faces, endings or oxygen contents can give very different values."], "substrate": {"formula": "MoS2", "space_group": "P6_3/mmc", "lattice_lengths_A": [3.175, 3.175, 12.402], "face": "(0001)", "cells_in_the_ending": 1, "outer_planes_before_relaxing": "S, Mo at 1.6 Å", "on_the_relaxed_bare_face": "each element's outermost atom lies at a depth of 0.0 Å for S and 1.6 Å for Mo", "hse06_gap_eV": 1.45, "r2scan_rvv10_gap_without_spin_orbit_coupling_eV": 1.01, "spin_orbit_coupling_included": true, "bare_ionisation_energy_eV": 5.73, "bare_electron_affinity_eV": 4.29}, "film": {"formula": "Fe2O3", "space_group": "R-3c", "lattice_lengths_A": [4.993, 4.993, 13.698], "face": "(01-12)", "cells_in_the_ending": 1, "outer_planes_before_relaxing": "O₂, Fe₂ at 0.4 Å, O₂ at 1.1 Å, Fe₂ at 1.9 Å", "on_the_relaxed_bare_face": "each element's outermost atom lies at a depth of 0.0 Å for O and 0.4 Å for Fe", "space_group_note": "The group is that without the spins. The cell was relaxed in a magnetic order of lower symmetry.", "note": "The lattice lengths are the unstrained crystal's, and the bare levels the strained film's.", "hse06_gap_eV": 3.44, "r2scan_rvv10_gap_without_spin_orbit_coupling_eV": 1.54, "spin_orbit_coupling_included": false, "bare_ionisation_energy_eV": 7.0, "bare_electron_affinity_eV": 3.56}, "fit": "2 cells of Fe₂O₃(01-12) on 6 of MoS₂(0001), with [01-1-1] along [1-100], in 52.4 Å² and 192 atoms; the film is strained by +1.8% and −4.6% in the plane and +2.3% along its normal", "values": {"valence_offset_eV": -0.99, "conduction_offset_eV": 1.01, "work_of_separation_J_per_m2": 0.46, "shortest_distance_across_A": 2.89, "interface_dipole_eV": 0.28, "alignment": "straddling (type I), with the lower conduction edge in MoS₂ and the higher valence edge in MoS₂"}, "standard_errors": {}, "definitions": {"valence_offset_eV": "The film's valence edge less the substrate's.", "conduction_offset_eV": "The film's conduction edge less the substrate's.", "work_of_separation_J_per_m2": "The energy to part the interface into two relaxed slabs, with the film still strained.", "shortest_distance_across_A": "The shortest distance between an atom of the substrate and one of the film.", "interface_dipole_eV": "How far joining raises the film's levels against the substrate's, from where a common vacuum level puts them."}, "search": ["the learned potential PET-MAD, with D3's dispersion, relaxed 32 placings, and has a work of separation of 0.54 J/m² for this one", "MoS₂ ends, before relaxing and in one cell of its face, in S, Mo at 1.6 Å", "Fe₂O₃ ends, before relaxing and in one cell of its face, in O₂, Fe₂ at 0.4 Å, O₂ at 1.1 Å, Fe₂ at 1.9 Å", "the potential has no spin, and was given Ga in place of Fe"], "other_endings": [], "bonding": "shortest distance across 2.89 Å (O–S, the film's atom first); contacts within 1.17 times their covalent radii and 0.7 Å of both atoms' shortest: none", "magnetism": ["bulk Fe₂O₃ is antiferromagnetic, with 3.9 µB on Fe, which came lowest from 10 collinear starts in VASP's r²SCAN before it was relaxed, by 102 meV for each magnetic atom; longer and non-collinear orders weren't tried, and the real crystal's may differ", "in our DFT code's spheres, which differ from VASP's, its magnetic atoms nearest the interface have 3.5 µB on Fe, against 3.5 µB on Fe at the bare face; inside the slab they have 3.6 µB on Fe", "Fe₂O₃'s cells are counted as magnetic ones, and its slab's moments needn't cancel", "with spins started as in the bulk, the joined cell has 0.0 µB, and its parts 0.0"], "moments_of_the_structures_atoms_bohr_magnetons": [-0.0, -0.0, 0.0, -0.0, -0.0, -0.0, -0.0, -0.0, -0.0, -0.0, 0.0, -0.01, 0.0, -0.0, 0.0, 0.0, -0.0, 0.0, 0.0, 0.0, 0.0, 0.0, -0.0, 0.01, -0.0, -0.0, 0.0, 0.0, 0.0, 0.0, -0.0, -0.0, -0.0, -0.0, 0.0, -0.0, 0.0, -0.0, 0.0, 0.0, -0.0, 0.0, 0.0, -0.0, 0.0, 0.0, -0.0, 0.0, -0.0, -0.0, -0.0, -0.0, 0.0, 0.0, -0.0, 0.0, -0.0, -0.0, 0.0, -0.0, 0.0, 0.0, 0.0, -0.0, -0.0, 0.0, 0.0, 0.0, 0.0, 0.0, -0.0, 0.0, 0.16, -0.16, 3.52, -3.52, 0.03, -0.03, 3.66, -3.66, 0.07, -0.07, 0.01, -0.01, 3.62, -3.62, 0.0, -0.01, 3.65, -3.64, 0.0, -0.0, -0.0, 0.0, 3.65, -3.65, -0.0, -0.0, 3.65, -3.65, -0.0, 0.0, -0.0, 0.0, 3.65, -3.65, -0.0, 0.0, 3.65, -3.65, -0.0, 0.0, -0.0, 0.0, 3.65, -3.64, -0.0, 0.0, 3.64, -3.64, 0.0, -0.0, 0.06, -0.05, 3.67, -3.66, -0.03, 0.03, 3.5, -3.5, 0.13, -0.14, 0.16, -0.16, 3.52, -3.52, 0.03, -0.03, 3.66, -3.66, 0.07, -0.07, 0.01, -0.01, 3.62, -3.62, 0.0, -0.01, 3.65, -3.64, 0.0, -0.0, -0.0, 0.0, 3.65, -3.65, -0.0, -0.0, 3.65, -3.65, -0.0, 0.0, -0.0, 0.0, 3.65, -3.65, -0.0, 0.0, 3.65, -3.65, -0.0, 0.0, -0.0, 0.0, 3.65, -3.64, -0.0, 0.0, 3.64, -3.64, -0.0, 0.0, 0.05, -0.06, 3.66, -3.67, -0.03, 0.03, 3.51, -3.51, 0.14, -0.13], "structure": {"cell_A": [[0.0, 5.499, 0.0], [-9.524, 0.0, 0.0], [0.0, 0.0, 60.48]], "symbols": "S Mo S S Mo S S Mo S S Mo S S Mo S S Mo S S Mo S S Mo S S Mo S S Mo S S Mo S S Mo S S Mo S S Mo S S Mo S S Mo S S Mo S S Mo S S Mo S S Mo S S Mo S S Mo S S Mo S S Mo S O O Fe Fe O O Fe Fe O O O O Fe Fe O O Fe Fe O O O O Fe Fe O O Fe Fe O O O O Fe Fe O O Fe Fe O O O O Fe Fe O O Fe Fe O O O O Fe Fe O O Fe Fe O O O O Fe Fe O O Fe Fe O O O O Fe Fe O O Fe Fe O O O O Fe Fe O O Fe Fe O O O O Fe Fe O O Fe Fe O O O O Fe Fe O O Fe Fe O O O O Fe Fe O O Fe Fe O O", "substrate_atoms": 72, "positions_from_the_learned_potential_A": [[-4.76, 0.92, 7.83], [-6.35, 1.83, 9.38], [-4.76, 0.92, 10.94], [-6.35, 1.83, 13.99], [-4.76, 0.92, 15.54], [-6.35, 1.83, 17.1], [-4.76, 0.92, 20.19], [-6.35, 1.83, 21.74], [-4.76, 0.92, 23.3], [-6.36, 1.86, 26.33], [-4.75, 0.95, 27.87], [-6.35, 1.85, 29.45], [-6.35, 3.67, 7.83], [-7.94, 4.58, 9.38], [-6.35, 3.67, 10.94], [-7.94, 4.58, 13.99], [-6.35, 3.67, 15.54], [-7.94, 4.58, 17.1], [-6.35, 3.67, 20.19], [-7.94, 4.58, 21.74], [-6.35, 3.67, 23.3], [-7.93, 4.61, 26.33], [-6.34, 3.69, 27.89], [-7.94, 4.59, 29.45], [-1.59, 0.92, 7.83], [-3.18, 1.83, 9.38], [-1.59, 0.92, 10.94], [-3.17, 1.83, 13.99], [-1.59, 0.92, 15.54], [-3.17, 1.83, 17.1], [-1.59, 0.92, 20.19], [-3.17, 1.83, 21.74], [-1.59, 0.92, 23.3], [-3.18, 1.87, 26.29], [-1.59, 0.96, 27.85], [-3.16, 1.89, 29.41], [-3.18, 3.67, 7.83], [-4.76, 4.58, 9.38], [-3.18, 3.67, 10.94], [-4.76, 4.58, 13.99], [-3.17, 3.67, 15.54], [-4.76, 4.58, 17.1], [-3.17, 3.67, 20.19], [-4.76, 4.58, 21.74], [-3.17, 3.67, 23.3], [-4.77, 4.62, 26.31], [-3.17, 3.7, 27.85], [-4.74, 4.62, 29.4], [-7.94, 0.92, 7.83], [-0.0, 1.83, 9.38], [-7.94, 0.92, 10.94], [-0.0, 1.83, 13.99], [-7.94, 0.92, 15.54], [-0.0, 1.83, 17.1], [-7.94, 0.92, 20.19], [-0.0, 1.83, 21.74], [-7.94, 0.92, 23.3], [-9.51, 1.87, 26.31], [-7.94, 0.94, 27.89], [-0.02, 1.87, 29.4], [-0.0, 3.67, 7.83], [-1.59, 4.58, 9.38], [-0.0, 3.67, 10.94], [-1.59, 4.58, 13.99], [-0.0, 3.67, 15.54], [-1.59, 4.58, 17.1], [-0.0, 3.67, 20.19], [-1.59, 4.58, 21.74], [-0.0, 3.67, 23.3], [-1.58, 4.62, 26.29], [-0.01, 3.7, 27.87], [-1.6, 4.64, 29.41], [-1.92, 3.9, 52.65], [-2.85, 1.15, 52.65], [-3.44, 2.95, 52.24], [-1.33, 0.2, 52.24], [-5.03, 1.83, 51.65], [-4.51, 4.58, 51.65], [-1.15, 3.36, 50.82], [-3.63, 0.61, 50.82], [-2.83, 2.56, 50.4], [-1.95, 5.31, 50.4], [-4.32, 0.76, 49.02], [-5.21, 3.51, 49.02], [-5.98, 5.45, 48.66], [-3.56, 2.7, 48.66], [-2.62, 4.25, 47.91], [-2.16, 1.5, 47.91], [-3.56, 0.28, 47.1], [-1.22, 3.02, 47.1], [-5.24, 4.99, 46.76], [-4.3, 2.24, 46.76], [-1.91, 3.12, 45.32], [-2.86, 0.37, 45.32], [-3.6, 2.33, 44.97], [-5.94, 5.08, 44.97], [-5.0, 1.1, 44.17], [-4.54, 3.85, 44.17], [-1.18, 2.63, 43.36], [-3.6, 5.37, 43.37], [-2.86, 1.84, 43.02], [-1.91, 4.59, 43.02], [-4.3, 5.47, 41.58], [-5.24, 2.72, 41.58], [-5.98, 4.68, 41.23], [-3.56, 1.93, 41.24], [-2.62, 3.45, 40.43], [-2.16, 0.7, 40.43], [-3.56, 4.98, 39.63], [-1.22, 2.23, 39.63], [-5.24, 4.19, 39.28], [-4.3, 1.44, 39.28], [-1.91, 2.32, 37.84], [-2.86, 5.07, 37.84], [-3.6, 1.53, 37.49], [-5.94, 4.28, 37.5], [-5.03, 0.33, 36.74], [-4.51, 3.08, 36.74], [-1.18, 1.87, 35.97], [-3.59, 4.62, 35.97], [-2.85, 1.05, 35.59], [-1.93, 3.8, 35.59], [-4.33, 4.75, 34.23], [-5.24, 2.0, 34.22], [-6.01, 3.94, 33.8], [-3.56, 1.21, 33.81], [-2.65, 2.73, 32.99], [-2.13, 5.47, 32.99], [-3.69, 4.36, 32.41], [-1.09, 1.61, 32.41], [-5.21, 3.4, 31.99], [-4.31, 0.66, 32.0], [-6.69, 3.9, 52.65], [-7.61, 1.15, 52.65], [-8.2, 2.95, 52.24], [-6.1, 0.2, 52.24], [-0.26, 1.83, 51.65], [-9.27, 4.58, 51.65], [-5.91, 3.36, 50.82], [-8.39, 0.61, 50.82], [-7.59, 2.56, 50.4], [-6.71, 5.31, 50.4], [-9.09, 0.76, 49.02], [-0.45, 3.51, 49.02], [-1.22, 5.45, 48.66], [-8.32, 2.7, 48.66], [-7.38, 4.25, 47.91], [-6.92, 1.5, 47.91], [-8.32, 0.28, 47.1], [-5.98, 3.02, 47.1], [-0.48, 4.99, 46.76], [-9.06, 2.24, 46.76], [-6.68, 3.12, 45.32], [-7.62, 0.37, 45.32], [-8.36, 2.33, 44.97], [-1.18, 5.08, 44.97], [-0.24, 1.1, 44.17], [-9.3, 3.85, 44.17], [-5.94, 2.63, 43.36], [-8.36, 5.37, 43.37], [-7.62, 1.84, 43.02], [-6.68, 4.59, 43.02], [-9.06, 5.47, 41.58], [-0.48, 2.72, 41.58], [-1.22, 4.68, 41.23], [-8.32, 1.93, 41.24], [-7.38, 3.45, 40.43], [-6.92, 0.7, 40.43], [-8.32, 4.98, 39.63], [-5.98, 2.23, 39.63], [-0.48, 4.19, 39.28], [-9.06, 1.44, 39.28], [-6.68, 2.32, 37.84], [-7.62, 5.07, 37.84], [-8.36, 1.53, 37.49], [-1.18, 4.28, 37.5], [-0.27, 0.33, 36.74], [-9.27, 3.08, 36.74], [-5.95, 1.87, 35.96], [-8.36, 4.62, 35.97], [-7.6, 1.04, 35.59], [-6.7, 3.79, 35.59], [-9.06, 4.75, 34.22], [-0.44, 2.0, 34.23], [-1.22, 3.96, 33.81], [-8.29, 1.19, 33.8], [-7.41, 2.72, 32.94], [-6.89, 5.47, 32.94], [-8.45, 4.36, 32.33], [-5.85, 1.61, 32.33], [-0.47, 3.41, 32.0], [-9.09, 0.65, 31.99]], "relaxed_positions_A": [[-4.76, 0.92, 7.83], [-6.35, 1.83, 9.38], [-4.76, 0.92, 10.94], [-6.35, 1.83, 13.99], [-4.76, 0.92, 15.54], [-6.35, 1.83, 17.1], [-4.76, 0.92, 20.19], [-6.35, 1.83, 21.74], [-4.76, 0.92, 23.3], [-6.35, 1.86, 26.34], [-4.75, 0.95, 27.87], [-6.34, 1.84, 29.45], [-6.35, 3.67, 7.83], [-7.94, 4.58, 9.38], [-6.35, 3.67, 10.94], [-7.94, 4.58, 13.99], [-6.35, 3.67, 15.54], [-7.94, 4.58, 17.1], [-6.35, 3.67, 20.19], [-7.94, 4.58, 21.74], [-6.35, 3.67, 23.3], [-7.93, 4.61, 26.34], [-6.34, 3.69, 27.89], [-7.94, 4.59, 29.45], [-1.59, 0.92, 7.83], [-3.18, 1.83, 9.38], [-1.59, 0.92, 10.94], [-3.17, 1.83, 13.99], [-1.59, 0.92, 15.54], [-3.17, 1.83, 17.1], [-1.59, 0.92, 20.19], [-3.17, 1.83, 21.74], [-1.59, 0.92, 23.3], [-3.18, 1.86, 26.3], [-1.59, 0.95, 27.85], [-3.16, 1.87, 29.42], [-3.18, 3.67, 7.83], [-4.76, 4.58, 9.38], [-3.18, 3.67, 10.94], [-4.76, 4.58, 13.99], [-3.17, 3.67, 15.54], [-4.76, 4.58, 17.1], [-3.17, 3.67, 20.19], [-4.76, 4.58, 21.74], [-3.17, 3.67, 23.3], [-4.77, 4.61, 26.32], [-3.17, 3.7, 27.85], [-4.74, 4.62, 29.4], [-7.94, 0.92, 7.83], [-0.0, 1.83, 9.38], [-7.94, 0.92, 10.94], [0.0, 1.83, 13.99], [-7.94, 0.92, 15.54], [0.0, 1.83, 17.1], [-7.94, 0.92, 20.19], [0.0, 1.83, 21.74], [-7.94, 0.92, 23.3], [-9.51, 1.86, 26.32], [-7.94, 0.94, 27.89], [-0.02, 1.87, 29.4], [-0.0, 3.67, 7.83], [-1.59, 4.58, 9.38], [-0.0, 3.67, 10.94], [-1.59, 4.58, 13.99], [0.0, 3.67, 15.54], [-1.59, 4.58, 17.1], [0.0, 3.67, 20.19], [-1.59, 4.58, 21.74], [0.0, 3.67, 23.3], [-1.58, 4.61, 26.3], [-0.0, 3.7, 27.87], [-1.6, 4.62, 29.42], [-1.92, 3.95, 52.74], [-2.85, 1.2, 52.74], [-3.44, 2.99, 52.32], [-1.33, 0.24, 52.32], [-5.03, 1.88, 51.73], [-4.51, 4.63, 51.73], [-1.15, 3.41, 50.9], [-3.63, 0.66, 50.9], [-2.83, 2.61, 50.49], [-1.95, 5.36, 50.49], [-4.32, 0.81, 49.11], [-5.21, 3.56, 49.11], [-5.98, 5.49, 48.74], [-3.56, 2.74, 48.75], [-2.62, 4.3, 47.99], [-2.16, 1.55, 47.99], [-3.56, 0.32, 47.19], [-1.22, 3.07, 47.19], [-5.24, 5.04, 46.84], [-4.3, 2.28, 46.84], [-1.91, 3.17, 45.4], [-2.86, 0.42, 45.4], [-3.6, 2.38, 45.06], [-5.94, 5.13, 45.06], [-5.0, 1.15, 44.25], [-4.54, 3.9, 44.25], [-1.18, 2.68, 43.45], [-3.6, 5.42, 43.45], [-2.86, 1.89, 43.1], [-1.91, 4.64, 43.1], [-4.3, 5.52, 41.67], [-5.24, 2.77, 41.67], [-5.98, 4.73, 41.32], [-3.56, 1.98, 41.32], [-2.62, 3.5, 40.51], [-2.16, 0.75, 40.51], [-3.56, 5.03, 39.71], [-1.22, 2.27, 39.71], [-5.24, 4.24, 39.36], [-4.3, 1.49, 39.36], [-1.91, 2.37, 37.93], [-2.86, 5.12, 37.93], [-3.6, 1.58, 37.58], [-5.94, 4.33, 37.58], [-5.06, 0.35, 36.78], [-4.48, 3.1, 36.78], [-1.18, 1.88, 35.98], [-3.6, 4.63, 35.98], [-2.84, 1.06, 35.62], [-1.94, 3.81, 35.62], [-4.34, 4.72, 34.24], [-5.23, 1.97, 34.22], [-6.06, 3.96, 33.81], [-3.51, 1.23, 33.82], [-2.68, 2.76, 33.0], [-2.1, 5.5, 33.0], [-3.72, 4.35, 32.38], [-1.06, 1.6, 32.38], [-5.19, 3.35, 31.96], [-4.32, 0.61, 31.96], [-6.69, 3.95, 52.74], [-7.61, 1.2, 52.74], [-8.2, 2.99, 52.32], [-6.1, 0.24, 52.32], [-0.26, 1.88, 51.73], [-9.27, 4.63, 51.73], [-5.91, 3.41, 50.9], [-8.39, 0.66, 50.9], [-7.59, 2.61, 50.49], [-6.71, 5.36, 50.49], [-9.09, 0.81, 49.11], [-0.45, 3.56, 49.11], [-1.22, 5.49, 48.74], [-8.32, 2.74, 48.75], [-7.38, 4.3, 47.99], [-6.92, 1.55, 47.99], [-8.32, 0.32, 47.19], [-5.98, 3.07, 47.19], [-0.48, 5.04, 46.84], [-9.06, 2.28, 46.84], [-6.68, 3.17, 45.4], [-7.62, 0.42, 45.4], [-8.36, 2.38, 45.06], [-1.18, 5.13, 45.06], [-0.24, 1.15, 44.25], [-9.3, 3.9, 44.25], [-5.94, 2.68, 43.45], [-8.36, 5.42, 43.45], [-7.62, 1.89, 43.1], [-6.68, 4.64, 43.1], [-9.06, 5.52, 41.67], [-0.48, 2.77, 41.67], [-1.22, 4.73, 41.32], [-8.32, 1.98, 41.32], [-7.38, 3.5, 40.51], [-6.92, 0.75, 40.51], [-8.32, 5.03, 39.71], [-5.98, 2.27, 39.71], [-0.48, 4.24, 39.36], [-9.06, 1.49, 39.36], [-6.68, 2.37, 37.93], [-7.62, 5.12, 37.93], [-8.36, 1.58, 37.58], [-1.18, 4.33, 37.58], [-0.3, 0.35, 36.78], [-9.24, 3.1, 36.78], [-5.94, 1.88, 35.98], [-8.36, 4.63, 35.98], [-7.6, 1.06, 35.61], [-6.7, 3.81, 35.61], [-9.08, 4.72, 34.22], [-0.44, 1.97, 34.24], [-1.27, 3.98, 33.82], [-8.24, 1.21, 33.81], [-7.44, 2.74, 32.96], [-6.86, 5.49, 32.96], [-8.48, 4.35, 32.3], [-5.83, 1.6, 32.3], [-0.45, 3.36, 31.96], [-9.11, 0.6, 31.96]], "largest_force_eV_per_A": 0.079}, "run_times": ["structure search with the learned potential PET-MAD and D3 (192 atoms): 274 s on 16 vCPUs (Intel Xeon).", "r²SCAN+rVV10 potentials and edges of a bulk crystal in our DFT code, 2 runs (6 to 10 atoms): 5 to 8 s each on 16 vCPUs (AMD EPYC, Intel Xeon).", "HSE06 band edges of a bulk crystal in our DFT code, 2 runs (6 to 10 atoms): 6 to 16 s each on 16 vCPUs (AMD EPYC).", "r²SCAN+rVV10 relaxation of a slab in our DFT code (192 atoms): 544 s on 60 vCPUs (AMD EPYC).", "r²SCAN+rVV10 single point of a slab in our DFT code (192 atoms): 256 s on 60 vCPUs (Intel Xeon).", "r²SCAN+rVV10 relaxation of a slab in our DFT code, 2 runs (72 to 120 atoms): 29 to 542 s each on 16 vCPUs (AMD EPYC, Intel Xeon).", "r²SCAN+rVV10 single point of a slab in our DFT code, 2 runs (72 to 120 atoms): 29 to 117 s each on 16 vCPUs (AMD EPYC)."]}